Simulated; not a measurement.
{"series": "added HCl, on a rearranged form of hydroxylated hexagonal La₂O₃(0001), with OH", "what_changes": "the coverage", "about": "These values are gathered from the members' own records, and the series may have further members that aren't given here. A pair of members is compared in the methods that have both. The methods disagree on it if two put it in opposite orders, each by more than any stated margin, and it's otherwise too close to tell if one is within that margin. Signs are counted likewise. A percentage is null where the mean size is within the margin. Agreement between methods doesn't show that they're right.", "quantities": [{"quantity": "the mean energy of HCl(g) → HCl(surface, split or whole), in eV", "methods_and_checks": ["r²SCAN+rVV10, on the lowest structures that a search on learned potentials and DFT's relaxations found. A mean or a change counts from the starting surface. RPBE, rev-vdW-DF2 and HSE06 are single points on the r²SCAN+rVV10 structures and lattice, and of those only rev-vdW-DF2 has dispersion. The cell keeps the untreated lattice, so a modified layer can be strained. Energies have no zero-point, thermal or spin–orbit terms, and none is a barrier. These values haven't been checked against measurements. The starting surface is a rearranged form, which a search with nothing added found below the surface as it was first made."], "members": [{"member": "0.8 per nm², or 1/9 for each (1×1) cell of the unreconstructed face", "note": "The added atoms lie on the surface, and break none of its back bonds. Still whole: 0 of the 1 HCl.", "r²SCAN+rVV10": -2.48, "RPBE": -1.71, "rev-vdW-DF2": -2.23, "HSE06": -2.3}, {"member": "1.7 per nm², or 2/9 for each (1×1) cell of the unreconstructed face", "note": "Back bonds broken in the cell: 6 (1 of them to the starting surface's bridging OH, NHₓ or F). Added atoms that lie beneath a neighbour, other than H on N, O or a halogen: 0. Still whole: 0 of the 2 HCl. New bonds among the surface's own atoms: 7 La–O.", "r²SCAN+rVV10": -2.37, "RPBE": -1.63, "rev-vdW-DF2": -2.13, "HSE06": -2.1}, {"member": "3.3 per nm², or 4/9 for each (1×1) cell of the unreconstructed face", "note": "Back bonds broken in the cell: 12 (2 of them to the starting surface's bridging OH, NHₓ or F). Added atoms that lie beneath a neighbour, other than H on N, O or a halogen: 0. Atoms other than H, N, O, S and halogens that lie over 1.2 Å from the starting places that they best match: 2 La (up to 1.6 Å; 1 lifted by over 1.5 Å, and at most 1.6). Still whole: 0 of the 4 HCl. New bonds among the surface's own atoms: 9 La–O. These changes count from a shifted, turned or mirrored copy of the starting surface, which is nearer to this structure. New bonds to the starting surface's terminal groups aren't counted, though those can take part.", "r²SCAN+rVV10": -2.32, "RPBE": -1.58, "rev-vdW-DF2": -2.07, "HSE06": -2.02}, {"member": "5.0 per nm², or 2/3 for each (1×1) cell of the unreconstructed face", "note": "Back bonds broken in the cell: 20 (2 of them to the starting surface's bridging OH, NHₓ or F). Added atoms that lie beneath a neighbour, other than H on N, O or a halogen: 1. Atoms other than H, N, O, S and halogens that lie over 1.2 Å from the starting places that they best match: 9 La (up to 3.2 Å; 5 lifted by over 1.5 Å, and at most 2.1). With so many moved, another matching of the atoms could give far fewer broken and new bonds. Still whole: 0 of the 6 HCl. New bonds among the surface's own atoms: 9 La–O. New bonds to the starting surface's terminal groups aren't counted, though those can take part.", "r²SCAN+rVV10": -2.22, "RPBE": -1.71, "rev-vdW-DF2": -2.01, "HSE06": -2.07}, {"member": "6.7 per nm², or 8/9 for each (1×1) cell of the unreconstructed face", "note": "Back bonds broken in the cell: 28 (7 of them to the starting surface's bridging OH, NHₓ or F). Added atoms that lie beneath a neighbour, other than H on N, O or a halogen: 0. Atoms other than H, N, O, S and halogens that lie over 1.2 Å from the starting places that they best match: 9 La (up to 3.5 Å; 6 lifted by over 1.5 Å, and at most 2.8). With so many moved, another matching of the atoms could give far fewer broken and new bonds. Still whole: 0 of the 8 HCl. New bonds among the surface's own atoms: 16 La–O. New bonds to the starting surface's terminal groups aren't counted, though those can take part.", "r²SCAN+rVV10": -2.09, "RPBE": -1.53, "rev-vdW-DF2": -1.88, "HSE06": -1.92}], "agreement": {"margin": 0.03, "all methods": {"on_each_member's_sign": {"agree": 5, "disagree": 0}, "on_each_pair's_order": {"agree": 7, "disagree": 2, "too_close_to_tell": 1}}, "RPBE against r²SCAN+rVV10": {"on_each_member's_sign": {"agree": 5, "disagree": 0}, "on_each_pair's_order": {"agree": 7, "disagree": 2, "too_close_to_tell": 1}, "mean_difference": 0.664, "mean_absolute_difference_as_percent_of_the_mean_size": 28.9, "mean_absolute_difference_in_changes_between_members_as_percent_of_their_mean_size": 75.3}, "rev-vdW-DF2 against r²SCAN+rVV10": {"on_each_member's_sign": {"agree": 5, "disagree": 0}, "on_each_pair's_order": {"agree": 10, "disagree": 0}, "mean_difference": 0.232, "mean_absolute_difference_as_percent_of_the_mean_size": 10.1, "mean_absolute_difference_in_changes_between_members_as_percent_of_their_mean_size": 12.9}, "HSE06 against r²SCAN+rVV10": {"on_each_member's_sign": {"agree": 5, "disagree": 0}, "on_each_pair's_order": {"agree": 8, "disagree": 1, "too_close_to_tell": 1}, "mean_difference": 0.214, "mean_absolute_difference_as_percent_of_the_mean_size": 9.3, "mean_absolute_difference_in_changes_between_members_as_percent_of_their_mean_size": 43.0}}}, {"quantity": "the rise of the vacuum level over the slab's inside, in eV", "methods_and_checks": [{"for": ["0.8 per nm², or 1/9 for each (1×1) cell of the unreconstructed face"], "about": "r²SCAN+rVV10, on the lowest structures that a search on learned potentials and DFT's relaxations found. A mean or a change counts from the starting surface. RPBE, rev-vdW-DF2 and HSE06 are single points on the r²SCAN+rVV10 structures and lattice, and of those only rev-vdW-DF2 has dispersion. The cell keeps the untreated lattice, so a modified layer can be strained. Energies have no zero-point, thermal or spin–orbit terms, and none is a barrier. These values haven't been checked against measurements. The starting surface is a rearranged form, which a search with nothing added found below the surface as it was first made."}, {"for": ["1.7 per nm², or 2/9 for each (1×1) cell of the unreconstructed face", "3.3 per nm², or 4/9 for each (1×1) cell of the unreconstructed face", "5.0 per nm², or 2/3 for each (1×1) cell of the unreconstructed face", "6.7 per nm², or 8/9 for each (1×1) cell of the unreconstructed face"], "about": "r²SCAN+rVV10, on the lowest structures that a search on learned potentials and DFT's relaxations found. A mean or a change counts from the starting surface. RPBE, rev-vdW-DF2 and HSE06 are single points on the r²SCAN+rVV10 structures and lattice, and of those only rev-vdW-DF2 has dispersion. The cell keeps the untreated lattice, so a modified layer can be strained. Energies have no zero-point, thermal or spin–orbit terms, and none is a barrier. These values haven't been checked against measurements. The starting surface is a rearranged form, which a search with nothing added found below the surface as it was first made. A rebuilt layer's shift of levels depends on the structure that its search ended in, which all the methods share. In 76 such layers a second search moved it by a mean 22% (0.24 eV) in r²SCAN+rVV10, and by up to 2 eV, with a change of sign. It moved 78 plain overlayers' shifts by a mean 4%, and seven of those by 0.05 to 0.5 eV."}], "members": [{"member": "0.8 per nm², or 1/9 for each (1×1) cell of the unreconstructed face", "r²SCAN+rVV10": 0.98, "RPBE": 0.96, "rev-vdW-DF2": 0.94, "HSE06": 1.01}, {"member": "1.7 per nm², or 2/9 for each (1×1) cell of the unreconstructed face", "r²SCAN+rVV10": 1.06, "RPBE": 1.06, "rev-vdW-DF2": 1.03, "HSE06": 1.06}, {"member": "3.3 per nm², or 4/9 for each (1×1) cell of the unreconstructed face", "r²SCAN+rVV10": 1.58, "RPBE": 1.58, "rev-vdW-DF2": 1.54, "HSE06": 1.58}, {"member": "5.0 per nm², or 2/3 for each (1×1) cell of the unreconstructed face", "r²SCAN+rVV10": 0.92, "RPBE": 0.95, "rev-vdW-DF2": 0.93, "HSE06": 0.87}, {"member": "6.7 per nm², or 8/9 for each (1×1) cell of the unreconstructed face", "r²SCAN+rVV10": 2.05, "RPBE": 2.02, "rev-vdW-DF2": 2.01, "HSE06": 2.03}], "agreement": {"margin": 0.03, "all methods": {"on_each_member's_sign": {"agree": 5, "disagree": 0}, "on_each_pair's_order": {"agree": 9, "disagree": 0, "too_close_to_tell": 1}}, "RPBE against r²SCAN+rVV10": {"on_each_member's_sign": {"agree": 5, "disagree": 0}, "on_each_pair's_order": {"agree": 9, "disagree": 0, "too_close_to_tell": 1}, "mean_difference": -0.004, "mean_absolute_difference_as_percent_of_the_mean_size": 1.2, "mean_absolute_difference_in_changes_between_members_as_percent_of_their_mean_size": 4.9}, "rev-vdW-DF2 against r²SCAN+rVV10": {"on_each_member's_sign": {"agree": 5, "disagree": 0}, "on_each_pair's_order": {"agree": 9, "disagree": 0, "too_close_to_tell": 1}, "mean_difference": -0.028, "mean_absolute_difference_as_percent_of_the_mean_size": 2.4, "mean_absolute_difference_in_changes_between_members_as_percent_of_their_mean_size": 3.8}, "HSE06 against r²SCAN+rVV10": {"on_each_member's_sign": {"agree": 5, "disagree": 0}, "on_each_pair's_order": {"agree": 10, "disagree": 0}, "mean_difference": -0.008, "mean_absolute_difference_as_percent_of_the_mean_size": 1.5, "mean_absolute_difference_in_changes_between_members_as_percent_of_their_mean_size": 6.3}}}, {"quantity": "the energy to take off H₂O(g), in eV", "methods_and_checks": ["r²SCAN+rVV10. Each value is one local removal from the lowest structure that a search found, with ligands from within 5 Å. What stays behind was only relaxed, so a value is an upper bound, and can jump by several eV between members with the atom that was within reach and how well its hole heals. All the methods share those structures, so their agreement doesn't make such a jump a trend in etching. None has been checked against a measurement. RPBE, rev-vdW-DF2 and HSE06 are single points on the r²SCAN+rVV10 structures and lattice, and of those only rev-vdW-DF2 has dispersion. The cell keeps the untreated lattice, so a modified layer can be strained. Energies have no zero-point, thermal or spin–orbit terms, and none is a barrier."], "members": [{"member": "0.8 per nm², or 1/9 for each (1×1) cell of the unreconstructed face", "note": "Bonds cut: 3 La–O and 1 O–H. It had 1 of its 2 ligands, and took 1 from other atoms. With the rest in its lowest known form it would be 1.03 eV in r²SCAN+rVV10.", "r²SCAN+rVV10": 1.53, "RPBE": 0.95, "rev-vdW-DF2": 1.39, "HSE06": 1.39}, {"member": "1.7 per nm², or 2/9 for each (1×1) cell of the unreconstructed face", "note": "Bonds cut: 4 La–O, 3 La–H and 1 O–H. It had 1 of its 2 ligands, and took 1 from other atoms.", "r²SCAN+rVV10": 1.75, "RPBE": 0.91, "rev-vdW-DF2": 1.55, "HSE06": 1.34}, {"member": "3.3 per nm², or 4/9 for each (1×1) cell of the unreconstructed face", "note": "Bonds cut: 3 La–O and 1 O–H. It had 1 of its 2 ligands, and took 1 from other atoms.", "r²SCAN+rVV10": 1.76, "RPBE": 1.79, "rev-vdW-DF2": 1.71, "HSE06": 1.92}, {"member": "5.0 per nm², or 2/3 for each (1×1) cell of the unreconstructed face", "note": "Bonds cut: 2 La–O and 1 O–H. It had 1 of its 2 ligands, and took 1 from other atoms. With the rest in its lowest known form it would be 1.72 eV in r²SCAN+rVV10.", "r²SCAN+rVV10": 1.88, "RPBE": 1.03, "rev-vdW-DF2": 1.69, "HSE06": 1.53}, {"member": "6.7 per nm², or 8/9 for each (1×1) cell of the unreconstructed face", "note": "Bonds cut: 3 La–O and 1 O–H. It had 1 of its 2 ligands, and took 1 from other atoms.", "r²SCAN+rVV10": 1.83, "RPBE": 1.2, "rev-vdW-DF2": 1.65, "HSE06": 1.62}], "agreement": {"margin": 0.03, "all methods": {"on_each_member's_sign": {"agree": 5, "disagree": 0}, "on_each_pair's_order": {"agree": 5, "disagree": 4, "too_close_to_tell": 1}}, "RPBE against r²SCAN+rVV10": {"on_each_member's_sign": {"agree": 5, "disagree": 0}, "on_each_pair's_order": {"agree": 5, "disagree": 4, "too_close_to_tell": 1}, "mean_difference": -0.574, "mean_absolute_difference_as_percent_of_the_mean_size": 33.5, "mean_absolute_difference_in_changes_between_members_as_percent_of_their_mean_size": 259.0}, "rev-vdW-DF2 against r²SCAN+rVV10": {"on_each_member's_sign": {"agree": 5, "disagree": 0}, "on_each_pair's_order": {"agree": 7, "disagree": 1, "too_close_to_tell": 2}, "mean_difference": -0.152, "mean_absolute_difference_as_percent_of_the_mean_size": 8.7, "mean_absolute_difference_in_changes_between_members_as_percent_of_their_mean_size": 44.9}, "HSE06 against r²SCAN+rVV10": {"on_each_member's_sign": {"agree": 5, "disagree": 0}, "on_each_pair's_order": {"agree": 5, "disagree": 4, "too_close_to_tell": 1}, "mean_difference": -0.19, "mean_absolute_difference_as_percent_of_the_mean_size": 14.5, "mean_absolute_difference_in_changes_between_members_as_percent_of_their_mean_size": 173.1}}}, {"quantity": "the energy to take off LaCl₃(g), in eV", "methods_and_checks": ["r²SCAN+rVV10. Each value is one local removal from the lowest structure that a search found, with ligands from within 5 Å. What stays behind was only relaxed, so a value is an upper bound, and can jump by several eV between members with the atom that was within reach and how well its hole heals. All the methods share those structures, so their agreement doesn't make such a jump a trend in etching. None has been checked against a measurement. RPBE, rev-vdW-DF2 and HSE06 are single points on the r²SCAN+rVV10 structures and lattice, and of those only rev-vdW-DF2 has dispersion. The cell keeps the untreated lattice, so a modified layer can be strained. Energies have no zero-point, thermal or spin–orbit terms, and none is a barrier."], "members": [{"member": "3.3 per nm², or 4/9 for each (1×1) cell of the unreconstructed face", "note": "Bonds cut: 6 La–Cl and 5 La–O. It had 2 of its 3 ligands, and took 1 from other atoms.", "r²SCAN+rVV10": 6.57, "RPBE": 3.79, "rev-vdW-DF2": 5.96, "HSE06": 5.27}, {"member": "5.0 per nm², or 2/3 for each (1×1) cell of the unreconstructed face", "note": "Bonds cut: 5 La–O and 6 La–Cl. It had 3 of its 3 ligands already. With the rest in its lowest known form it would be 6.15 eV in r²SCAN+rVV10.", "r²SCAN+rVV10": 6.7, "RPBE": 3.52, "rev-vdW-DF2": 6.0, "HSE06": 5.12}, {"member": "6.7 per nm², or 8/9 for each (1×1) cell of the unreconstructed face", "note": "Bonds cut: 5 La–O and 5 La–Cl. It had 3 of its 3 ligands already.", "r²SCAN+rVV10": 5.78, "RPBE": 3.02, "rev-vdW-DF2": 5.26, "HSE06": 4.5}], "agreement": {"margin": 0.03, "all methods": {"on_each_member's_sign": {"agree": 3, "disagree": 0}, "on_each_pair's_order": {"agree": 2, "disagree": 1}}, "RPBE against r²SCAN+rVV10": {"on_each_member's_sign": {"agree": 3, "disagree": 0}, "on_each_pair's_order": {"agree": 2, "disagree": 1}, "mean_difference": -2.91, "mean_absolute_difference_as_percent_of_the_mean_size": 45.8, "mean_absolute_difference_in_changes_between_members_as_percent_of_their_mean_size": 45.7}, "rev-vdW-DF2 against r²SCAN+rVV10": {"on_each_member's_sign": {"agree": 3, "disagree": 0}, "on_each_pair's_order": {"agree": 3, "disagree": 0}, "mean_difference": -0.61, "mean_absolute_difference_as_percent_of_the_mean_size": 9.6, "mean_absolute_difference_in_changes_between_members_as_percent_of_their_mean_size": 19.6}, "HSE06 against r²SCAN+rVV10": {"on_each_member's_sign": {"agree": 3, "disagree": 0}, "on_each_pair's_order": {"agree": 2, "disagree": 1}, "mean_difference": -1.39, "mean_absolute_difference_as_percent_of_the_mean_size": 21.8, "mean_absolute_difference_in_changes_between_members_as_percent_of_their_mean_size": 32.6}}}]}